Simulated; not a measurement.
{"material": "Fm-3m TiC(100) on Fm-3m MgO(100)", "family": "metals on semiconductors and insulators", "design": {"substrate": "MgO", "film": "TiC", "fit": 1}, "method": "One abrupt interface between two stoichiometric slabs in vacuum, at 0 K, with the film strained to the substrate. Indices are on the axes of each space group's standard setting. Each crystal was relaxed beforehand in r²SCAN+rVV10 in VASP. The learned potential PET-MAD ranked its faces and endings, and with D3 chose the arrangement, and but for magnetic metals and some other magnets set the film's thinning and inner displacements and each slab's far face, which DFT holds as they are. r²SCAN+rVV10 in our DFT code (PAW, 480 eV, dipole correction) relaxed up to 6 Å on each side of the interface, and the same atoms of each slab alone, for up to three pairs of endings. The values are those of the pair with the highest work of separation less the cost of its two cuts, which is the potential's less what the bare slabs gain in DFT. Band edges are those of the unstrained bulk crystals in HSE06, plus any spin–orbit shift from r²SCAN in VASP, lined up by the atoms' potentials in each slab's middle, and followed to the interface along any field there.", "check_against_measurements": {"summary": "The barriers were compared with published measurements on 249 pairs, whatever face was measured and with a pair's two barriers related by its measured gap, and were 0.45 eV off for electrons and 0.53 for holes (root mean square), with the largest misses on wide gaps. Their differences between two substrates under one metal beat predicting none, though for electrons only narrowly without the gaps of over 5 eV, but those between two metals on one substrate didn't: they were 0.44 eV off against 0.38, though 70% of those measured at 0.2 eV or more had the right sign. The works were compared with those of 62 pairs, mostly from liquid drops on ceramics or glass and then raised by 28% (the median by which the solid metals' calculated surface energies exceed their liquids' measured surface tensions), and were 0.76 J/m² too high on average, most of all on nitrides, SiC and diamond, and their differences were worse than predicting none (1.04 against 0.54 J/m²). The dipole is unchecked. Where two metals' barriers were calculated to differ by 0.65 eV or more, the measured difference was typically a third of that, so a ranking of metals is the calculation's, and may not hold in real contacts. The 25 electron barriers that were calculated at 0.6 eV or less, with 1.5 eV or more for holes, were 0.5 eV too low on average. About a fifth of the library was added after this comparison: most of its magnets, ordered alloys and semimetals, every crystal of over 24 atoms, and those with Pr, Nd or a noble gas. Eleven electron barriers with those metals, seven of them Cr's, were then 0.77 eV off, or 0.43 without Cr on BN, which was 2.2 eV too low. Three more were stopped unfinished.", "properties": {"electron barrier": {"bar": "missed, with an error in a change of substrate of 0.63 eV, against a bar of 0.40 and 1.31 for predicting no change", "least_change_taken_as_resolved": "0.65 eV"}, "hole barrier": {"bar": "missed, with an error in a change of substrate of 0.80 eV, against a bar of 0.40 and 1.71 for predicting no change", "least_change_taken_as_resolved": "0.8 eV"}}, "failed": {"a barrier's change between two metals on one substrate": "an error of 0.44 eV, against a bar of 0.40 and 0.38 for predicting no change", "work of separation": "an error in a change of 1.04 J/m², against a bar of 0.45 and 0.54 for predicting no change"}}, "warnings": ["Nothing tests how far the two crystals would react in time, or whether this interface could be grown. Other faces, endings or oxygen contents can give very different values."], "caution": "Some of these results are doubtful; see the notes after them.", "substrate": {"formula": "MgO", "space_group": "Fm-3m", "lattice_lengths_A": [4.185, 4.185, 4.185], "face": "(100)", "cells_in_the_ending": 1, "outer_planes_before_relaxing": "MgO, MgO at 2.1 Å", "on_the_relaxed_bare_face": "each element's outermost atom lies at a depth of 0.0 Å for O and 0.0 Å for Mg", "hse06_gap_eV": 6.69, "r2scan_rvv10_gap_without_spin_orbit_coupling_eV": 5.78, "spin_orbit_coupling_included": false, "bare_ionisation_energy_eV": 6.4, "bare_electron_affinity_eV": -0.29}, "film": {"formula": "TiC", "space_group": "Fm-3m", "lattice_lengths_A": [4.326, 4.326, 4.326], "face": "(100)", "cells_in_the_ending": 1, "outer_planes_before_relaxing": "TiC, TiC at 2.2 Å", "on_the_relaxed_bare_face": "each element's outermost atom lies at a depth of 0.0 Å for C and 0.1 Å for Ti", "note": "The lattice lengths are the unstrained crystal's, and the bare levels the strained film's.", "bare_work_function_eV": 4.52}, "fit": "1 cell of TiC(100) on 1 of MgO(100), with [01-1] along [011], in 8.8 Å² and 30 atoms; the film is strained by −3.3% and −3.3% in the plane and +1.7% along its normal", "values": {"electron_barrier_eV": 3.27, "hole_barrier_eV": 3.43, "work_of_separation_J_per_m2": 2.31, "shortest_distance_across_A": 2.25, "interface_dipole_eV": 1.54}, "standard_errors": {}, "definitions": {"electron_barrier_eV": "The substrate's conduction edge less the Fermi level.", "hole_barrier_eV": "The Fermi level less the substrate's valence edge.", "work_of_separation_J_per_m2": "The energy to part the interface into two relaxed slabs, with the film still strained.", "shortest_distance_across_A": "The shortest distance between an atom of the substrate and one of the film.", "interface_dipole_eV": "How far joining raises the film's levels against the substrate's, from where a common vacuum level puts them."}, "search": ["the learned potential PET-MAD, with D3's dispersion, relaxed 32 placings, and has a work of separation of 2.74 J/m² for this one", "MgO ends, before relaxing and in one cell of its face, in MgO, MgO at 2.1 Å", "TiC ends, before relaxing and in one cell of its face, in TiC, TiC at 2.2 Å"], "other_endings": [], "bonding": "shortest distance across 2.25 Å (C–Mg, the film's atom first); contacts within 1.17 times their covalent radii and 0.7 Å of both atoms' shortest: C–Mg 11.4 per nm² at 2.25 Å, Ti–O 11.4 per nm² at 2.28 Å", "structure": {"cell_A": [[2.959, 0.0, 0.0], [0.0, 2.959, 0.0], [0.0, 0.0, 43.2]], "symbols": "Mg O Mg O Mg O Mg O Mg O Mg O Mg O Mg O Mg O Ti C Ti C Ti C Ti C Ti C Ti C", "substrate_atoms": 18, "positions_from_the_learned_potential_A": [[2.96, 2.96, 6.61], [1.48, 1.48, 6.6], [1.48, 1.48, 8.7], [2.96, 2.96, 8.72], [2.96, 2.96, 10.8], [1.48, 1.48, 10.81], [1.48, 1.48, 12.9], [0.0, 2.96, 12.9], [0.0, 0.0, 14.99], [1.48, 1.48, 14.99], [1.48, 1.48, 17.08], [2.96, 0.0, 17.08], [0.0, 0.0, 19.18], [1.48, 1.48, 19.16], [1.48, 1.48, 21.27], [0.0, 2.96, 21.25], [0.0, 2.96, 23.38], [1.48, 1.48, 23.33], [0.0, 2.96, 36.49], [1.48, 1.48, 36.6], [1.48, 1.48, 34.36], [0.0, 2.96, 34.38], [0.0, 2.96, 32.18], [1.48, 1.48, 32.2], [1.48, 1.48, 30.0], [0.0, 2.96, 30.0], [0.0, 2.96, 27.82], [1.48, 1.48, 27.79], [1.48, 1.48, 25.64], [0.0, 2.96, 25.62]], "relaxed_positions_A": [[2.96, 2.96, 6.61], [1.48, 1.48, 6.6], [1.48, 1.48, 8.7], [2.96, 2.96, 8.72], [2.96, 2.96, 10.8], [1.48, 1.48, 10.81], [1.48, 1.48, 12.9], [0.0, 2.96, 12.9], [0.0, 0.0, 14.99], [1.48, 1.48, 14.99], [1.48, 1.48, 17.08], [2.96, 0.0, 17.08], [0.0, -0.0, 19.18], [1.48, 1.48, 19.18], [1.48, 1.48, 21.28], [0.0, 2.96, 21.28], [0.0, 2.96, 23.38], [1.48, 1.48, 23.38], [0.0, 2.96, 36.51], [1.48, 1.48, 36.63], [1.48, 1.48, 34.39], [0.0, 2.96, 34.41], [0.0, 2.96, 32.21], [1.48, 1.48, 32.23], [1.48, 1.48, 30.02], [0.0, 2.96, 30.03], [0.0, 2.96, 27.83], [1.48, 1.48, 27.83], [1.48, 1.48, 25.65], [0.0, 2.96, 25.64]], "largest_force_eV_per_A": 0.016}, "notes_on_the_results": {"known_limit": "Against measurements of liquid metals on crystals with a gap, this method's works of separation did worse than predicting no change. They are those of ideal, clean faces, and can be many times the measured ones, above all on diamond, SiC and nitrides. Our DFT code often warns that a k-mesh, which is shifted off Γ, lacks the crystal's symmetry. For 107 bulk crystals with that warning, the HSE06 gaps were within 0.1 eV of VASP's. Its effect on the slabs is untested. "}, "run_times": ["structure search with the learned potential PET-MAD and D3 (30 atoms): 54 s on 16 vCPUs (Intel Xeon).", "r²SCAN+rVV10 potentials and edges of a bulk crystal in our DFT code (2 atoms): 6 s on 16 vCPUs (Intel Xeon).", "HSE06 band edges of a bulk crystal in our DFT code (2 atoms): 4 s on 16 vCPUs (AMD EPYC).", "r²SCAN+rVV10 relaxation of a slab in our DFT code, 3 runs (12 to 30 atoms): 16 to 80 s each on 16 vCPUs (AMD EPYC, Intel Xeon).", "r²SCAN+rVV10 single point of a slab in our DFT code, 3 runs (12 to 30 atoms): 10 to 47 s each on 16 vCPUs (AMD EPYC, Intel Xeon)."]}